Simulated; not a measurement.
{"reaction": "Cu(acac)2 + Al(CH3)3 → Cu(acac)(CH3) + Al(acac)(CH3)2", "what": "Exchange of ligands in the gas: acac on Cu changes places with CH3 on the Al of Al(CH3)3.", "abbreviations": {"acac": "acetylacetonate, C5H7O2"}, "about": "One reaction of two uncharged molecules in the gas. The first is a precursor for atomic layer or chemical vapour deposition, a fragment of one or the product of its earlier exchanges, and the other a co-reactant, etchant, by-product or radical that it may meet. Such reactions run where doses overlap, and are only analogues of those on a surface. The reaction was listed by rule, so the same pair may react faster in another way, and its molecules may never have been made. Each is taken as a monomer, though some, such as BH3 and many of Al's, dimerise. Formulas show which atoms are joined, and no multiple bonds.", "method": {"program": "PySCF 2.15.1, in Gaussian basis sets with density fitting. Elements beyond Kr have scalar-relativistic core potentials, and lighter ones no relativity.", "search": "The learned potential OrbMol-v2 searched each molecule's shapes, conformers and spins. It sought the path from random guesses with the bonds half made, and by drawing the free molecules together, and followed each saddle down on both sides. Isomers of one complex are taken to interconvert freely.", "structures": "The lowest few forms of each molecule and the lowest path's saddles were relaxed in ωB97X-D3(BJ), in def2-TZVP with def2-SVP on C and H. So were that path's intermediates, and the reactants' complex and the deepest one where the potential binds them by over 34 kJ/mol, in one whole spin. That functional also gave the harmonic vibrations (by finite differences), the dipoles, the Mayer bond orders and the Hirshfeld charges, whose free atoms are spherical, spin-restricted Hartree–Fock ones.", "energies": "Single points on those structures in def2-TZVPD, with no counterpoise correction. ωB97M-V is the main method, and each molecule has the spin that is lowest in it. Open shells are unrestricted, and so is a singlet saddle, pair's complex or molecule with a partly filled d shell, where ωB97X-D3(BJ) finds that lower. Those states were tested for stability only in that functional, from which the others start. The d⁰ molecules of Cr, Ru and Os were tested too, unless a doubt says otherwise, but are taken as open shells only where all four functionals prefer that by 8 kJ/mol or more, since exact exchange favours it. Other singlet molecules are restricted and untested. r²SCAN has no exact exchange, and usually puts barriers too low. Spin–orbit coupling is left out, but for the levels of free O, OH and halogen atoms, which are from separate first-order PBE0 runs in our DFT code.", "thermal_terms": "Ideal gases at 1 bar, of rigid rotors with unscaled harmonic vibrations, each in one conformer. The entropy of modes under about 100 cm⁻¹ is damped by Grimme's formula. All the methods share these terms.", "rates": "Transition-state theory from the free reactants over each saddle, with Eckart's tunnelling. That is in series with their meeting, as hard spheres 5 Å across, and with the products' parting, by detailed balance with such a meeting (or for a single product, with its falling apart at kT/h). They're forward rates, in the limit of high pressure, with any complex in a steady state. An error of 10 kJ/mol changes one eightfold at 300 °C. The shared entropies' error can be tenfold too, and isn't in the spread."}, "known_errors": ["Against measurements on small molecules, ωB97M-V missed three of our five marks. Its reaction enthalpies are off by 7 kJ/mol on average (8%) in 27 cases with no transition metal, which passed, and by 20 (24%) in 14 with one, which missed. Its 16 rates of abstraction are off threefold on average, which passed. Its 12 other rates are off twentyfold, and their changes between like cases by 106%, which missed. The worst are its only two of transition metals: Ti(NMe2)4 with NH3 is ten million times too slow, for no known reason, and Fe(CO)4 with H2, which changes spin, 20,000 times too fast. Its 20 activation energies are off by 7 kJ/mol (42%), which missed. In that order CCSD(T), which lacks that Ti case, is off by 6%, 16%, elevenfold, eightfold and 21%. Four more cases have no calculated rate. Nearly all the rates are of silanes and germanes, and none is of Mo, W, Ru, Rh or Ir, nor of an exchange between centres, a silylation, an addition to an oxo or a transfer of O.", "In 47 random cases with a rate, most of them small, a separate search from other random starts gave one over ten times higher in 1 (2%), by 300,000 times, and over ten times lower in 2.", "DFT refines only the potential's lowest saddle for a stage, unless that fails. "], "molecules": {"Cu(acac)2": {"spin": "doublet", "reacting_bonds": ["Cu–O 1.92 Å, order 0.58; summed over that group's 2 donor atoms, 1.16"], "charges_e": ["Cu +0.65"], "dipole_D": 0.0, "symmetry_number": 4}, "Al(CH3)3": {"spin": "singlet", "reacting_bonds": ["Al–C 1.96 Å, order 1.05"], "dipole_D": 0.01, "symmetry_number": 6}, "Cu(acac)(CH3)": {"spin": "doublet", "reacting_bonds": ["Cu–C 1.92 Å, order 1.05"], "charges_e": ["Cu +0.59"], "dipole_D": 2.66, "symmetry_number": 1}, "Al(acac)(CH3)2": {"spin": "singlet", "reacting_bonds": ["Al–O 1.85 Å, order 0.67; summed over that group's 2 donor atoms, 1.34"], "charges_e": ["Al +0.50"], "dipole_D": 4.59, "symmetry_number": 2}}, "reaction_enthalpy_at_298_K_kJ_mol": {"ωB97M-V": -93.7, "PW6B95-D3(BJ)": -93.6, "PBE0-D3(BJ)": -91.2, "r²SCAN-D4": -93.4, "range": "2.5 kJ/mol, 3% of their mean size", "signs": "agree"}, "of_which_zero_point_kJ_mol": 2.9, "reaction_entropy_at_298_K_J_mol_K": 12.8, "ωB97M-V_reaction_free_energy_at_1_bar_kJ_mol": {"100 °C": -99.0, "200 °C": -101.0, "300 °C": -103.2, "400 °C": -105.4}, "paths": [{"whole_spin": "doublet", "tries": 232, "path": "The lowest found. A lower one may exist.", "stages": [{"saddle_between": "the reactants' complex and the products' complex, by descents on the potential, whose saddle is like this one", "imaginary_mode_cm-1": "150i", "enthalpy_over_the_free_reactants_at_298_K_kJ_mol": {"ωB97M-V": -10.8, "PW6B95-D3(BJ)": -13.6, "PBE0-D3(BJ)": -1.5, "r²SCAN-D4": -5.4, "range": "12.1 kJ/mol, of values near zero", "signs": "too near zero to tell"}, "of_which_zero_point_kJ_mol": 7.9, "entropy_at_298_K_J_mol_K": -204.8, "parting": ["Cu–O 2.00 Å, order 0.47; summed over that group's 2 donor atoms, 0.76", "Al–C 2.37 Å, order 0.40"], "forming": ["Cu–C 2.05 Å, order 0.80", "Al–O 1.86 Å, order 0.55"], "other_bonds_between_the_two": ["Cu–Al 2.68 Å, order 0.12", "O–Al 2.19 Å, order 0.31"], "charge_on_the_first_reactants_atoms_e": 0.24, "spin_on_them": 0.84, "structure_Å": "Cu 0.00 0.00 0.00; C -0.35 0.96 4.34; H 0.70 0.78 4.59; H -0.50 2.05 4.33; H -0.98 0.51 5.12; C -0.64 0.39 2.97; O -0.07 0.97 1.98; C -1.49 -0.71 2.87; H -1.96 -1.05 3.80; C -1.84 -1.45 1.70; C -2.85 -2.57 1.85; H -2.36 -3.52 1.57; H -3.66 -2.40 1.13; H -3.26 -2.65 2.86; O -1.38 -1.30 0.54; C -2.57 2.11 -2.74; H -3.07 1.17 -2.99; H -2.23 2.61 -3.66; H -3.29 2.78 -2.25; C -1.41 1.85 -1.81; O -1.28 0.69 -1.36; C -0.56 2.96 -1.49; H -0.83 3.93 -1.91; C 0.58 2.88 -0.72; C 1.40 4.10 -0.40; H 1.40 4.25 0.69; H 1.03 5.00 -0.90; H 2.45 3.91 -0.70; O 1.03 1.76 -0.24; Al 1.98 1.27 1.28; C 2.24 2.55 2.76; H 1.35 3.16 3.01; H 2.53 2.03 3.69; H 3.08 3.23 2.53; C 1.54 -1.02 0.88; H 2.33 -1.34 0.17; H 0.91 -1.89 1.13; H 2.06 -0.81 1.84; C 3.79 0.95 0.54; H 3.80 0.43 -0.43; H 4.29 1.93 0.39; H 4.43 0.38 1.23"}], "lowest_complexes_found": [{"what": "the products' complex", "enthalpy_over_the_free_reactants_at_298_K_kJ_mol": {"ωB97M-V": -148.0, "PW6B95-D3(BJ)": -146.0, "PBE0-D3(BJ)": -135.2, "r²SCAN-D4": -141.4, "range": "12.8 kJ/mol, 9% of their mean size", "signs": "agree"}, "entropy_at_298_K_J_mol_K": -181.8, "parting": ["Cu–O 2.10 Å, order 0.25", "Al–C 4.56 Å, order 0.00"], "forming": ["Cu–C 1.95 Å, order 1.02", "Al–O 1.90 Å, order 0.51; summed over that group's 2 donor atoms, 1.04"], "other_bonds_between_the_two": ["O–Al 2.11 Å, order 0.27"], "charge_on_the_first_reactants_atoms_e": 0.34, "spin_on_them": 0.76}, {"what": "the reactants' complex", "enthalpy_over_the_free_reactants_at_298_K_kJ_mol": {"ωB97M-V": -94.2, "PW6B95-D3(BJ)": -92.6, "PBE0-D3(BJ)": -88.6, "r²SCAN-D4": -91.3, "range": "5.6 kJ/mol, 6% of their mean size", "signs": "agree"}, "entropy_at_298_K_J_mol_K": -180.1, "parting": ["Cu–O 1.96 Å, order 0.54; summed over that group's 2 donor atoms, 0.95", "Al–C 2.00 Å, order 0.97"], "forming": ["Cu–C 2.70 Å, order 0.09", "Al–O 1.96 Å, order 0.39"], "charge_on_the_first_reactants_atoms_e": 0.34, "spin_on_them": 1.0}]}], "rates": {"°C": [100, 200, 300, 400], "log10_rate_constant_cm3_per_molecule_and_s": {"ωB97M-V": [-15.5, -15.6, -15.5, -15.5], "PW6B95-D3(BJ)": [-15.1, -15.3, -15.3, -15.3], "PBE0-D3(BJ)": [-16.8, -16.6, -16.4, -16.2], "r²SCAN-D4": [-16.3, -16.2, -16.0, -15.9], "range": [1.7, 1.3, 1.1, 0.9]}, "ωB97M-V_log10_chance_per_collision": [-6.0, -6.1, -6.1, -6.1], "ωB97M-V_limited_at_300_°C_by": "a saddle", "ωB97M-V_tunnelling_factor_at_the_highest_saddle": [1.0, 1.0, 1.0, 1.0]}, "doubts": ["Some of these results are doubtful; see the notes after them."], "notes_on_the_results": {"doubts": ["Its highest saddle lies below the free reactants in electronic energy, where transition-state theory overstates the rate. No barrier was sought on the way into the complex before it."]}, "run_times": ["search over shapes, conformers and spins, with the learned potential OrbMol-v2 (29 atoms): 70 s on 16 vCPUs (Intel Xeon).", "ωB97X-D3(BJ) relaxations and vibrations, and single points in four functionals, in PySCF (29 atoms): 5,651 s on 16 vCPUs (AMD EPYC).", "search over shapes, conformers and spins, with the learned potential OrbMol-v2, 3 runs (13 to 23 atoms): 26 to 76 s each on 4 vCPUs (AMD EPYC).", "ωB97X-D3(BJ) relaxations and vibrations, and single points in four functionals, in PySCF (13 atoms): 320 s on 4 vCPUs (AMD EPYC).", "ωB97X-D3(BJ) relaxations and vibrations, and single points in four functionals, in PySCF, 2 runs (19 to 23 atoms): 1,598 to 2,321 s each on 8 vCPUs (AMD EPYC).", "search for a reaction's path, with the learned potential OrbMol-v2, 2 runs (42 atoms): 3,952 to 4,671 s each on 16 vCPUs (AMD EPYC).", "ωB97X-D3(BJ) saddle search and vibrations, and single points in four functionals, in PySCF (42 atoms): 19,816 s on 32 vCPUs (AMD EPYC).", "ωB97X-D3(BJ) relaxation of a complex, its vibrations, and single points in four functionals, in PySCF, 2 runs (42 atoms): 17,395 to 19,865 s each on 32 vCPUs (AMD EPYC)."]}